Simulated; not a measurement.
{"series": "Thermal ALD from MoO2Br2 and B2H6", "what_changes": "the film or its face", "about": "These values are gathered from the members' own records, and the series may have further members that aren't given here. A pair of members is compared in the methods that have both. The methods disagree on it if two put it in opposite orders, each by more than any stated margin, and it's otherwise too close to tell if one is within that margin. Signs are counted likewise. A percentage is null where the mean size is within the margin. Agreement between methods doesn't show that they're right.", "quantities": [{"quantity": "the width of the film's window of self-limited growth up to 400 °C, in K (25 for each temperature in it)", "methods_and_checks": ["Our own mean-field simulations of thermal ALD on one face of the film, every 25 °C from 50 to 650 °C, with rate constants from plane-wave DFT: rev-vdW-DF2's structures and vibrations, and each functional's single points. Doses are 10 Pa of the precursor for 2 s and 100 Pa of each co-reactant for 10 s. optB88-vdW is close kin to rev-vdW-DF2, and RPBE has no dispersion, which can give a molecule a false barrier to landing. The model has only the film's own surface and buries free carbon only where a quantity says so, so it can miss the decomposition that ends a real window. It assumes that by-products never return, so that an uphill cycle can run, that a dose of Si or B limits itself, and that just one layer of a compound film can react in a cycle, and mixes freely. It also assumes that H and a co-reactant's own species don't crowd the precursor's, though in DFT's layers they do. Many windows rest on that, so a note gives rev-vdW-DF2's value with shared crowding where it differs. Each cycle has its own list of steps, whose choice can change a carbon-bearing precursor's growth hundreds of times, and decide whether there is any. A full layer can jam, since a step's products need their whole size in it, which can give a false lack of growth. Growth can be very sensitive to those sizes: making one residue 7% smaller cut one cycle's a hundredfold, and giving fragments that differ only in H their own sizes, in place of one, moved some onsets by over 200 K, in several functionals alike. Growth counts as the film's where it's near its composition, the precursor doesn't go on depositing with its residues, and no one foreign solid stays favoured, with over one atom a nm² of its foreign elements on the face, through all the doses (in unlimited growth, the precursor's) of the last cycle, or of most of the last ones where they swing. One usually is after some dose, so a real film may be impure. Growth doesn't count as self-limited where a longer dose of the precursor, or of a co-reactant with Al or Zn, was found to raise the deposit steeply, to several layers. All four functionals put every checked deposition from a halide, a carbonyl or RuO4 too far uphill, by about half of its enthalpy's mean size, so a lack of growth, or etching, may be false even where they agree. This model missed our pass mark against published processes (70% of each outcome right, and temperatures within 50 K, better than guessing their median and 75% in order). So did an earlier version, whose cases guided its changes. It ran at its own doses, on flat faces, and is fitted to no case, but wasn't built blind to any. Growth counted, self-limited or not, at any temperature that the paper tried, unless one foreign solid stayed favoured. The figures are rev-vdW-DF2's. Its new cases are too few for a pass. Of 6 processes that grew the metal, it grew it in 3, but all of those are just old cases with one more dose. In 6 that grew an oxide or a nitride, it grew no metal, but nothing else either. For 7 precursors, its temperatures of decomposition were a mean 219 K from the published ones (42% of the absolute temperature; +162 K with its sign), or 120 K (23%; +40 K) if their carbon can become graphite, against 85 K for guessing their median. Many of the published ones are only upper bounds, and one is disputed. On the old cases, which are no test of the changes, it grew the metal in 19 of the 24 that did (RPBE in 4, and rev-vdW-DF2 in 2 if every adsorbate crowds every other), and wrongly in 3 of the 11 that didn't. It was off by 78 K (16%; +58 K) in 18 lowest reported temperatures of growth, against 47 K for guessing, and by 267 K (50%; +255 K) in 8 of decomposition, or 126 K (24%; +37 K) with graphite, against 86 K. Temperatures outside 50 to 650 °C count as those ends, and without graphite 9 of the 15 precursors didn't decompose below 650 °C. Most of the processes that grew the metal burn the ligands of Ru, Rh or Ir, and none confirms the model's growth from a chloride, or of a silicide or an aluminide. The model also missed our pass mark on published processes for Co, Cu, Ni, Pt, W and four nitrides, with no silicide or aluminide among them. They were listed beforehand, but the model was then changed after runs on closely related cycles, and a few weren't calculated. In rev-vdW-DF2 it grew the metal in 13 of 15 that did (7 if every adsorbate crowds every other, and 4 in RPBE), though two of those were only a Cu precursor's own decomposition. The count stayed at 13 until more of nitrogen's steps were added, which made it 14, but that came after these results had been seen, so the gain is no test. It grew the metal in just 2 of 12 more that had been set aside as poorer tests. It grew a conducting nitride in 2 of 10 that did, and only from 450 °C. Of 28 that gave an oxide, another nitride or nothing, it wrongly grew the conductor in 11 (4 with that crowding), and nothing in 14. With O₂ or O₃ as the only co-reactant, all 12 processes of Co, Cu, Ni and W really gave oxides, but it gave the metal in 7. It was off by a mean 122 K (23% of the absolute temperature; +89 K with its sign) in 11 lowest reported temperatures of growth, most of all on the nitrides, against 79 K for guessing their median. In 11 temperatures of decomposition, many only bounds and none on Cu or Ni, it was off by 264 K (51%; +264 K), or 135 K (26%; +84 K) with graphite, against 66 K. Those figures count as 650 °C the 2 that didn't grow below that, and the 7 that didn't decompose (1 with graphite)."], "members": [{"member": "Mo(110)", "note": "Near or below the simulated amounts of O*, DFT's layers rebuild the face or react, so their saturation is unsure, and a real face may go on reacting.", "rev-vdW-DF2": 0.0, "r²SCAN+rVV10": 0.0, "optB88-vdW": 0.0, "RPBE": 0.0}, {"member": "Mo(111)", "note": "MoO2Br leaves as fast as its vapour pressure in the model allows at 525 to 550 °C in r²SCAN+rVV10; 500 to 525 °C in optB88-vdW. That rate is an upper bound, and the pressure can be several powers of ten off, so any etching, onset or end of growth there is unsure. In rev-vdW-DF2 at 250 to 650 °C the cycles leave over 1.5 units of adsorbed oxide on each nm². Its crowding is from DFT's layers, which from 5 or 6 units a nm² are two storeys of linked oxide, so a real face may go on oxidising. Those curves are unsure among O*, and any oxyhalides keep their footprints. Near or below the simulated amounts of B*, DFT's layers rebuild the face or react, so their saturation is unsure, and a real face may go on reacting.", "rev-vdW-DF2": 0.0, "r²SCAN+rVV10": 0.0, "optB88-vdW": 0.0, "RPBE": 0.0}, {"member": "Mo(321)", "note": "In the model all sites are alike, and each fragment and top has the best place that was found, so on this face every site can act as the step's edge, and the terraces have no paths of their own. In rev-vdW-DF2 at 75 to 100 °C the cycles leave over 1.5 units of adsorbed oxide on each nm². It's crowded by its footprint, a rough rule on which the growth can depend strongly. Near or below the simulated amounts of B* and O*, DFT's layers rebuild the face or react, so their saturation is unsure, and a real face may go on reacting.", "rev-vdW-DF2": 0.0, "r²SCAN+rVV10": 0.0, "optB88-vdW": 0.0, "RPBE": 0.0}], "agreement": {"margin": 25.0, "all methods but RPBE": {"on_each_member's_sign": {"agree": 0, "disagree": 0, "too_close_to_tell": 3}, "on_each_pair's_order": {"agree": 0, "disagree": 0, "too_close_to_tell": 3}}, "all methods": {"on_each_member's_sign": {"agree": 0, "disagree": 0, "too_close_to_tell": 3}, "on_each_pair's_order": {"agree": 0, "disagree": 0, "too_close_to_tell": 3}}, "r²SCAN+rVV10 against rev-vdW-DF2": {"on_each_member's_sign": {"agree": 0, "disagree": 0, "too_close_to_tell": 3}, "on_each_pair's_order": {"agree": 0, "disagree": 0, "too_close_to_tell": 3}, "mean_difference": 0.0, "mean_absolute_difference_as_percent_of_the_mean_size": null, "mean_absolute_difference_in_changes_between_members_as_percent_of_their_mean_size": null}, "optB88-vdW against rev-vdW-DF2": {"on_each_member's_sign": {"agree": 0, "disagree": 0, "too_close_to_tell": 3}, "on_each_pair's_order": {"agree": 0, "disagree": 0, "too_close_to_tell": 3}, "mean_difference": 0.0, "mean_absolute_difference_as_percent_of_the_mean_size": null, "mean_absolute_difference_in_changes_between_members_as_percent_of_their_mean_size": null}, "RPBE against rev-vdW-DF2": {"on_each_member's_sign": {"agree": 0, "disagree": 0, "too_close_to_tell": 3}, "on_each_pair's_order": {"agree": 0, "disagree": 0, "too_close_to_tell": 3}, "mean_difference": 0.0, "mean_absolute_difference_as_percent_of_the_mean_size": null, "mean_absolute_difference_in_changes_between_members_as_percent_of_their_mean_size": null}}}]}